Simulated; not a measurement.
{"series": "Diffusion of Zr in place of Al, with one Al vacancy, along grain boundaries of CuAl2 (θ phase)", "what_changes": "the boundary", "about": "These values are gathered from the members' own records, and the series may have further members that aren't given here. A pair of members is compared in the methods that have both. The methods disagree on it if two put it in opposite orders, each by more than any stated margin, and it's otherwise too close to tell if one is within that margin. Signs are counted likewise. A percentage is null where the mean size is within the margin. Agreement between methods doesn't show that they're right.", "quantities": [{"quantity": "migration barrier in the easiest direction, in eV", "methods_and_checks": ["r²SCAN forms and saddles in the DFT code, from a learned potential's search, with the other methods as single points on those structures, scaled to their own lattices. They're at 0 K, with one defect in a small periodic cell. Each migration barrier counts from the lowest state in its own cell, so a boundary that binds the mover can have a higher one than the crystal and still carry more. A migration barrier leaves out the cost of forming the defect. Antisites weren't sought beside a guest, while one of the host's own defects stands for any small group that was found with that atom less or more. Too few measurements could be compared to pass or fail our migration barriers in conducting compounds. The mean error of r²SCAN was 1.56 eV for 3 loosely measured activation energies of guests in films of TiN (205% of their size, with all of ours too high). Such measurements disagree widely, and a film may have open gaps between its grains."], "members": [{"member": "(112)[1-10] symmetric tilt boundary", "note": "At the boundary a lone Al vacancy's lowest form has antisites in r²SCAN. Those weren't sought systematically beside the guest, so the pair may be only metastable, and its values don't compare with that vacancy's.", "r²SCAN": 1.76, "PBEsol": 1.69, "RPBE": 1.37}, {"member": "Σ5 (310)[001] symmetric tilt boundary", "r²SCAN": 2.18, "PBEsol": 2.02, "RPBE": 1.91}, {"member": "(211) twin boundary", "note": "At the boundary a lone Al vacancy's lowest form has antisites in r²SCAN. Those weren't sought systematically beside the guest, so the pair may be only metastable, and its values don't compare with that vacancy's.", "r²SCAN": 2.01, "PBEsol": 1.88, "RPBE": 1.62}], "agreement": {"margin": 0.05, "all methods": {"on_each_member's_sign": {"agree": 3, "disagree": 0}, "on_each_pair's_order": {"agree": 3, "disagree": 0}}, "PBEsol against r²SCAN": {"on_each_member's_sign": {"agree": 3, "disagree": 0}, "on_each_pair's_order": {"agree": 3, "disagree": 0}, "mean_difference": -0.12, "mean_absolute_difference_as_percent_of_the_mean_size": 6.1, "mean_absolute_difference_in_changes_between_members_as_percent_of_their_mean_size": 21.4}, "RPBE against r²SCAN": {"on_each_member's_sign": {"agree": 3, "disagree": 0}, "on_each_pair's_order": {"agree": 3, "disagree": 0}, "mean_difference": -0.35, "mean_absolute_difference_as_percent_of_the_mean_size": 17.6, "mean_absolute_difference_in_changes_between_members_as_percent_of_their_mean_size": 28.6}}}, {"quantity": "segregation energy of the lowest state, in eV (negative where it's bound)", "methods_and_checks": ["r²SCAN forms and saddles in the DFT code, from a learned potential's search, with the other methods as single points on those structures, scaled to their own lattices. They're at 0 K, with one defect in a small periodic cell. Each migration barrier counts from the lowest state in its own cell, so a boundary that binds the mover can have a higher one than the crystal and still carry more. A migration barrier leaves out the cost of forming the defect. Antisites weren't sought beside a guest, while one of the host's own defects stands for any small group that was found with that atom less or more. Too few measurements could be compared to pass or fail our migration barriers in conducting compounds. The mean error of r²SCAN was 1.56 eV for 3 loosely measured activation energies of guests in films of TiN (205% of their size, with all of ours too high). Such measurements disagree widely, and a film may have open gaps between its grains. "], "members": [{"member": "(112)[1-10] symmetric tilt boundary", "note": "At the boundary a lone Al vacancy's lowest form has antisites in r²SCAN. Those weren't sought systematically beside the guest, so the pair may be only metastable, and its values don't compare with that vacancy's.", "r²SCAN": -0.09, "PBEsol": -0.07, "RPBE": -0.04}, {"member": "Σ5 (310)[001] symmetric tilt boundary", "r²SCAN": -0.25, "PBEsol": -0.19, "RPBE": -0.28}, {"member": "(211) twin boundary", "note": "At the boundary a lone Al vacancy's lowest form has antisites in r²SCAN. Those weren't sought systematically beside the guest, so the pair may be only metastable, and its values don't compare with that vacancy's.", "r²SCAN": -0.24, "PBEsol": -0.26, "RPBE": -0.24}], "agreement": {"margin": 0.05, "all methods": {"on_each_member's_sign": {"agree": 2, "disagree": 0, "too_close_to_tell": 1}, "on_each_pair's_order": {"agree": 2, "disagree": 0, "too_close_to_tell": 1}}, "PBEsol against r²SCAN": {"on_each_member's_sign": {"agree": 3, "disagree": 0}, "on_each_pair's_order": {"agree": 2, "disagree": 0, "too_close_to_tell": 1}, "mean_difference": 0.02, "mean_absolute_difference_as_percent_of_the_mean_size": 17.2, "mean_absolute_difference_in_changes_between_members_as_percent_of_their_mean_size": 50.0}, "RPBE against r²SCAN": {"on_each_member's_sign": {"agree": 2, "disagree": 0, "too_close_to_tell": 1}, "on_each_pair's_order": {"agree": 2, "disagree": 0, "too_close_to_tell": 1}, "mean_difference": 0.00667, "mean_absolute_difference_as_percent_of_the_mean_size": 13.8, "mean_absolute_difference_in_changes_between_members_as_percent_of_their_mean_size": 50.0}}}, {"quantity": "migration barrier in the easiest direction less the perfect crystal's, in eV", "methods_and_checks": ["r²SCAN forms and saddles in the DFT code, from a learned potential's search, with the other methods as single points on those structures, scaled to their own lattices. They're at 0 K, with one defect in a small periodic cell. Each migration barrier counts from the lowest state in its own cell, so a boundary that binds the mover can have a higher one than the crystal and still carry more. A migration barrier leaves out the cost of forming the defect. Antisites weren't sought beside a guest, while one of the host's own defects stands for any small group that was found with that atom less or more. Too few measurements could be compared to pass or fail our migration barriers in conducting compounds. The mean error of r²SCAN was 1.56 eV for 3 loosely measured activation energies of guests in films of TiN (205% of their size, with all of ours too high). Such measurements disagree widely, and a film may have open gaps between its grains."], "members": [{"member": "(112)[1-10] symmetric tilt boundary", "note": "At the boundary a lone Al vacancy's lowest form has antisites in r²SCAN. Those weren't sought systematically beside the guest, so the pair may be only metastable, and its values don't compare with that vacancy's.", "r²SCAN": -0.27, "PBEsol": -0.13, "RPBE": -0.36}, {"member": "Σ5 (310)[001] symmetric tilt boundary", "r²SCAN": 0.15, "PBEsol": 0.2, "RPBE": 0.18}, {"member": "(211) twin boundary", "note": "At the boundary a lone Al vacancy's lowest form has antisites in r²SCAN. Those weren't sought systematically beside the guest, so the pair may be only metastable, and its values don't compare with that vacancy's.", "r²SCAN": -0.03, "PBEsol": 0.06, "RPBE": -0.1}], "agreement": {"margin": 0.05, "all methods": {"on_each_member's_sign": {"agree": 2, "disagree": 1}, "on_each_pair's_order": {"agree": 3, "disagree": 0}}, "PBEsol against r²SCAN": {"on_each_member's_sign": {"agree": 2, "disagree": 0, "too_close_to_tell": 1}, "on_each_pair's_order": {"agree": 3, "disagree": 0}, "mean_difference": 0.0933, "mean_absolute_difference_as_percent_of_the_mean_size": 62.2, "mean_absolute_difference_in_changes_between_members_as_percent_of_their_mean_size": 21.4}, "RPBE against r²SCAN": {"on_each_member's_sign": {"agree": 2, "disagree": 0, "too_close_to_tell": 1}, "on_each_pair's_order": {"agree": 3, "disagree": 0}, "mean_difference": -0.0433, "mean_absolute_difference_as_percent_of_the_mean_size": 42.2, "mean_absolute_difference_in_changes_between_members_as_percent_of_their_mean_size": 28.6}}}, {"quantity": "activation energy of that mover's dilute flux in the easiest direction less the perfect crystal's, in eV (with the segregation energy counted)", "methods_and_checks": ["r²SCAN forms and saddles in the DFT code, from a learned potential's search, with the other methods as single points on those structures, scaled to their own lattices. They're at 0 K, with one defect in a small periodic cell. Each migration barrier counts from the lowest state in its own cell, so a boundary that binds the mover can have a higher one than the crystal and still carry more. A migration barrier leaves out the cost of forming the defect. Antisites weren't sought beside a guest, while one of the host's own defects stands for any small group that was found with that atom less or more. Too few measurements could be compared to pass or fail our migration barriers in conducting compounds. The mean error of r²SCAN was 1.56 eV for 3 loosely measured activation energies of guests in films of TiN (205% of their size, with all of ours too high). Such measurements disagree widely, and a film may have open gaps between its grains. "], "members": [{"member": "(112)[1-10] symmetric tilt boundary", "note": "At the boundary a lone Al vacancy's lowest form has antisites in r²SCAN. Those weren't sought systematically beside the guest, so the pair may be only metastable, and its values don't compare with that vacancy's.", "r²SCAN": -0.36, "PBEsol": -0.2, "RPBE": -0.4}, {"member": "Σ5 (310)[001] symmetric tilt boundary", "r²SCAN": -0.09, "PBEsol": 0.02, "RPBE": -0.1}, {"member": "(211) twin boundary", "note": "At the boundary a lone Al vacancy's lowest form has antisites in r²SCAN. Those weren't sought systematically beside the guest, so the pair may be only metastable, and its values don't compare with that vacancy's.", "r²SCAN": -0.27, "PBEsol": -0.2, "RPBE": -0.34}], "agreement": {"margin": 0.05, "all methods": {"on_each_member's_sign": {"agree": 2, "disagree": 0, "too_close_to_tell": 1}, "on_each_pair's_order": {"agree": 2, "disagree": 0, "too_close_to_tell": 1}}, "PBEsol against r²SCAN": {"on_each_member's_sign": {"agree": 2, "disagree": 0, "too_close_to_tell": 1}, "on_each_pair's_order": {"agree": 2, "disagree": 0, "too_close_to_tell": 1}, "mean_difference": 0.113, "mean_absolute_difference_as_percent_of_the_mean_size": 47.2, "mean_absolute_difference_in_changes_between_members_as_percent_of_their_mean_size": 33.3}, "RPBE against r²SCAN": {"on_each_member's_sign": {"agree": 3, "disagree": 0}, "on_each_pair's_order": {"agree": 3, "disagree": 0}, "mean_difference": -0.04, "mean_absolute_difference_as_percent_of_the_mean_size": 16.7, "mean_absolute_difference_in_changes_between_members_as_percent_of_their_mean_size": 22.2}}}]}